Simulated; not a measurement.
{"material": "F-43m GaP(111)B on P-6m2 GaSe(0001)", "family": "junctions of semiconductors and insulators", "design": {"substrate": "GaSe", "film": "GaP", "fit": 1}, "method": "One abrupt interface between two stoichiometric slabs in vacuum, at 0 K, with the film strained to the substrate. Indices are on the axes of each space group's standard setting. Each crystal was relaxed beforehand in r²SCAN+rVV10 in VASP. The learned potential PET-MAD ranked its faces and endings, and with D3 chose the arrangement, and but for magnetic metals and some other magnets set the film's thinning and inner displacements and each slab's far face, which DFT holds as they are. r²SCAN+rVV10 in our DFT code (PAW, 480 eV, dipole correction) relaxed up to 6 Å on each side of the interface, and the same atoms of each slab alone, for up to three pairs of endings. The values are those of the pair with the highest work of separation less the cost of its two cuts, which is the potential's less what the bare slabs gain in DFT. Band edges are those of the unstrained bulk crystals in HSE06, plus any spin–orbit shift from r²SCAN in VASP, lined up by the atoms' potentials in each slab's middle, and followed to the interface along any field there.", "check_against_measurements": {"summary": "The valence offsets were compared with published measurements on 103 pairs, whatever face was measured, and the conduction offsets on 40, many of them derived from measured gaps. They were 0.91 and 0.93 eV off (root mean square). Half of the valence offsets were within 0.38 eV, but 19 missed by over 1 eV, and the worst by 3.9 eV. Sorted afterwards, those with a face that is said to be made neutral by a partly filled plane, or with a warning of a field, did no better than predicting no change, and those with a gap of over 6 eV were about 1.2 eV off. The work and the dipole are unchecked. About a fifth of the library was added after this comparison: most of its magnets, ordered alloys and semimetals, every crystal of over 24 atoms, and those with Pr, Nd or a noble gas.", "properties": {"valence offset": {"bar": "missed, with a mean error in a change of 0.92 eV, against a bar of 0.35 and 1.76 for predicting no change", "least_change_taken_as_resolved": "0.95 eV"}, "conduction offset": {"bar": "missed, with a mean error in a change of 0.70 eV, against a bar of 0.35 and 1.42 for predicting no change", "least_change_taken_as_resolved": "0.95 eV"}}}, "known_limit": "Our DFT code often warns that a k-mesh, which is shifted off Γ, lacks the crystal's symmetry. For 107 bulk crystals with that warning, the HSE06 gaps were within 0.1 eV of VASP's. Its effect on the slabs is untested.", "warnings": ["Nothing tests how far the two crystals would react in time, or whether this interface could be grown. Other faces, endings or oxygen contents can give very different values."], "caution": "Some of these results are doubtful; see the notes after them.", "substrate": {"formula": "GaSe", "space_group": "P-6m2", "lattice_lengths_A": [3.76, 3.76, 16.028], "face": "(0001)", "cells_in_the_ending": 1, "outer_planes_before_relaxing": "Se, Ga at 1.2 Å", "on_the_relaxed_bare_face": "each element's outermost atom lies at a depth of 0.0 Å for Se and 1.2 Å for Ga", "hse06_gap_eV": 1.78, "r2scan_rvv10_gap_without_spin_orbit_coupling_eV": 1.39, "spin_orbit_coupling_included": true, "bare_ionisation_energy_eV": 5.43, "bare_electron_affinity_eV": 3.65}, "film": {"formula": "GaP", "space_group": "F-43m", "lattice_lengths_A": [5.434, 5.434, 5.434], "face": "(111)B", "cells_in_the_ending": 4, "outer_planes_before_relaxing": "Ga, P₄ at 2.4 Å", "on_the_relaxed_bare_face": "each element's outermost atom lies at a depth of 0.0 Å for Ga and 1.0 Å for P", "note": "The lattice lengths are the unstrained crystal's, and the bare levels the strained film's.", "hse06_gap_eV": 2.21, "r2scan_rvv10_gap_without_spin_orbit_coupling_eV": 1.79, "spin_orbit_coupling_included": true, "bare_ionisation_energy_eV": 5.08, "bare_electron_affinity_eV": 2.86}, "fit": "4 cells of GaP(111)B on 4 of GaSe(0001), with [1-10] along [11-20], in 49.0 Å² and 128 atoms; the film is strained by −2.2% and −2.2% in the plane and +1.1% along its normal", "values": {"valence_offset_eV": 1.21, "conduction_offset_eV": 1.64, "work_of_separation_J_per_m2": 0.38, "shortest_distance_across_A": 2.54, "interface_dipole_eV": 0.85, "alignment": "staggered (type II), with the lower conduction edge in GaSe and the higher valence edge in GaP"}, "standard_errors": {"valence_offset_eV": 0.02, "conduction_offset_eV": 0.02, "interface_dipole_eV": 0.01}, "definitions": {"valence_offset_eV": "The film's valence edge less the substrate's.", "conduction_offset_eV": "The film's conduction edge less the substrate's.", "work_of_separation_J_per_m2": "The energy to part the interface into two relaxed slabs, with the film still strained.", "shortest_distance_across_A": "The shortest distance between an atom of the substrate and one of the film.", "interface_dipole_eV": "How far joining raises the film's levels against the substrate's, from where a common vacuum level puts them.", "standard_errors": "Rough allowances for tied endings, a field in a slab, charge in r²SCAN's bands or a semimetal's gap on the k-mesh. They aren't statistical, and leave out the method's own error."}, "search": ["the learned potential PET-MAD, with D3's dispersion, relaxed 64 placings of 4 pairs of endings, and has a work of separation of 0.44 J/m² for this one", "GaSe ends, before relaxing and in one cell of its face, in Se, Ga at 1.2 Å", "GaP(111)B is made neutral by a partly filled outer plane, and ends, before relaxing and in 4 cells of its face, in Ga, P₄ at 2.4 Å"], "other_endings": ["in the same DFT with GaSe ending in another arrangement of the same planes, which ranks 0.01 J/m² behind: valence offset +1.16 eV, conduction offset +1.59 eV, dipole +0.82 eV and work of separation 0.38 J/m², with a bare ionisation energy of 5.41 eV for GaSe and Ga–Se nearest across (its joined cell's furthest atom, of Ga, moved 2.46 Å; less sure, for a field in a slab, states deep in a bare slab's gap, a rearranged joined cell and a rearranged bare slab)", "in the same DFT with GaP ending in P₃, Ga₄ at 0.8 Å, which ranks 0.28 J/m² behind: valence offset −0.49 eV, conduction offset −0.06 eV, dipole +0.57 eV and work of separation 0.26 J/m², with a bare ionisation energy of 6.49 eV for GaP and P–Se nearest across (its joined cell's furthest atom, of Ga, moved 0.45 Å; less sure, for states deep in a bare slab's gap)", "another pair of endings ties with the first, in this ranking or in the potential's alone, so its values could have come first"], "bonding": "shortest distance across 2.54 Å (Ga–Se, the film's atom first); contacts within 1.17 times their covalent radii and 0.7 Å of both atoms' shortest: Ga–Se 2.0 per nm² at 2.54 Å", "structure": {"cell_A": [[7.52, 0.0, 0.0], [-3.76, 6.512, 0.0], [0.0, 0.0, 69.12]], "symbols": "Se Ga Ga Se Se Ga Ga Se Se Ga Ga Se Se Ga Ga Se Se Ga Ga Se Se Ga Ga Se Se Ga Ga Se Se Ga Ga Se Se Ga Ga Se Se Ga Ga Se Se Ga Ga Se Se Ga Ga Se Se Ga Ga Se Se Ga Ga Se Se Ga Ga Se Se Ga Ga Se Ga Ga Ga P P P P Ga Ga Ga Ga P P P P Ga Ga Ga Ga P P P P Ga Ga Ga Ga P P P P Ga Ga Ga Ga P P P P Ga Ga Ga Ga P P P P Ga Ga Ga Ga P P P P Ga Ga Ga Ga P P P P Ga", "substrate_atoms": 64, "positions_from_the_learned_potential_A": [[1.88, 1.09, 7.22], [7.52, 0.0, 8.38], [-3.76, 6.51, 10.82], [1.88, 1.09, 11.98], [0.0, 0.0, 15.25], [0.0, 2.17, 16.4], [0.0, 2.17, 18.83], [0.0, 0.0, 19.99], [1.88, 1.09, 23.26], [0.0, 0.0, 24.42], [0.0, 0.0, 26.85], [1.88, 1.09, 28.01], [0.0, 0.0, 31.27], [-0.0, 2.17, 32.45], [-0.0, 2.17, 34.9], [0.0, 0.01, 36.1], [-0.0, 4.34, 7.22], [5.64, 3.26, 8.38], [-1.88, 3.26, 10.82], [0.0, 4.34, 11.98], [-1.88, 3.26, 15.25], [-1.88, 5.43, 16.4], [-1.88, 5.43, 18.83], [-1.88, 3.26, 19.99], [0.0, 4.34, 23.26], [-1.88, 3.26, 24.42], [-1.88, 3.26, 26.85], [0.0, 4.34, 28.01], [-1.88, 3.26, 31.27], [-1.89, 5.42, 32.42], [-2.0, 5.36, 34.85], [-1.88, 3.25, 36.1], [5.64, 1.09, 7.22], [3.76, 0.0, 8.38], [0.0, 6.51, 10.82], [5.64, 1.09, 11.98], [3.76, -0.0, 15.25], [3.76, 2.17, 16.4], [3.76, 2.17, 18.83], [3.76, -0.0, 19.99], [5.64, 1.09, 23.26], [3.76, -0.0, 24.42], [3.76, -0.0, 26.85], [5.64, 1.09, 28.01], [3.76, -0.0, 31.27], [3.76, 2.19, 32.41], [3.76, 2.31, 34.85], [3.76, 0.0, 35.8], [3.76, 4.34, 7.22], [1.88, 3.26, 8.38], [1.88, 3.26, 10.82], [3.76, 4.34, 11.98], [1.88, 3.26, 15.25], [1.88, 5.43, 16.4], [1.88, 5.43, 18.83], [1.88, 3.26, 19.99], [3.76, 4.34, 23.26], [1.88, 3.26, 24.42], [1.88, 3.26, 26.85], [3.76, 4.34, 28.01], [1.88, 3.26, 31.27], [1.89, 5.42, 32.42], [2.0, 5.36, 34.85], [1.87, 3.25, 36.09], [3.58, 6.47, 61.9], [0.09, 6.47, 61.9], [1.83, 3.45, 61.9], [-0.29, 4.23, 61.79], [3.96, 4.23, 61.79], [5.59, 1.4, 61.79], [1.83, 1.12, 61.71], [3.72, 4.37, 59.41], [-0.06, 4.37, 59.41], [1.84, 1.12, 59.31], [5.6, 1.13, 59.41], [-0.05, 2.21, 58.54], [3.72, 2.21, 58.54], [1.83, 5.46, 58.56], [-1.93, 5.45, 58.54], [3.71, 2.2, 56.2], [-0.05, 2.2, 56.2], [-1.93, 5.46, 56.2], [1.83, 5.46, 56.2], [7.47, 0.03, 55.38], [3.71, 0.03, 55.38], [1.83, 3.29, 55.38], [5.59, 3.29, 55.38], [3.71, 0.03, 53.03], [7.47, 0.03, 53.03], [5.59, 3.29, 53.03], [1.83, 3.29, 53.03], [3.71, 4.37, 52.21], [-0.05, 4.37, 52.21], [1.83, 1.12, 52.21], [5.59, 1.12, 52.21], [-0.05, 4.37, 49.86], [3.71, 4.37, 49.86], [5.59, 1.12, 49.86], [1.83, 1.12, 49.86], [3.71, 2.2, 49.04], [-0.05, 2.2, 49.04], [-1.93, 5.46, 49.04], [1.83, 5.46, 49.04], [-0.05, 2.2, 46.69], [3.71, 2.2, 46.69], [1.83, 5.46, 46.69], [-1.93, 5.46, 46.69], [3.71, 0.03, 45.87], [7.47, 0.03, 45.87], [5.59, 3.29, 45.87], [1.83, 3.29, 45.87], [3.72, 6.49, 43.5], [3.71, 0.03, 43.52], [1.88, 3.31, 43.5], [5.55, 3.31, 43.5], [-0.04, 4.36, 42.78], [3.72, 4.37, 42.48], [5.61, 1.12, 42.78], [1.82, 1.12, 42.78], [3.72, 4.37, 39.88], [-0.04, 4.24, 40.46], [1.72, 1.19, 40.46], [5.72, 1.18, 40.46], [-0.04, 2.2, 39.37], [3.72, 2.06, 39.52], [1.71, 5.53, 39.52], [-1.79, 5.53, 39.52], [3.72, 0.03, 38.3]], "relaxed_positions_A": [[1.88, 1.09, 7.22], [7.52, 0.0, 8.38], [-3.76, 6.51, 10.82], [1.88, 1.09, 11.98], [0.0, 0.0, 15.25], [0.0, 2.17, 16.4], [0.0, 2.17, 18.83], [0.0, 0.0, 19.99], [1.88, 1.09, 23.26], [0.0, 0.0, 24.42], [0.0, 0.0, 26.85], [1.88, 1.09, 28.01], [0.0, 0.0, 31.27], [-0.0, 2.17, 32.45], [-0.0, 2.17, 34.91], [-0.0, 0.0, 36.09], [-0.0, 4.34, 7.22], [5.64, 3.26, 8.38], [-1.88, 3.26, 10.82], [0.0, 4.34, 11.98], [-1.88, 3.26, 15.25], [-1.88, 5.43, 16.4], [-1.88, 5.43, 18.83], [-1.88, 3.26, 19.99], [0.0, 4.34, 23.26], [-1.88, 3.26, 24.42], [-1.88, 3.26, 26.85], [0.0, 4.34, 28.01], [-1.88, 3.26, 31.27], [-1.89, 5.42, 32.42], [-1.99, 5.36, 34.84], [-1.88, 3.26, 36.09], [5.64, 1.09, 7.22], [3.76, 0.0, 8.38], [0.0, 6.51, 10.82], [5.64, 1.09, 11.98], [3.76, 0.0, 15.25], [3.76, 2.17, 16.4], [3.76, 2.17, 18.83], [3.76, 0.0, 19.99], [5.64, 1.09, 23.26], [3.76, 0.0, 24.42], [3.76, 0.0, 26.85], [5.64, 1.09, 28.01], [3.76, 0.0, 31.27], [3.76, 2.18, 32.42], [3.76, 2.3, 34.84], [3.76, 0.0, 35.78], [3.76, 4.34, 7.22], [1.88, 3.26, 8.38], [1.88, 3.26, 10.82], [3.76, 4.34, 11.98], [1.88, 3.26, 15.25], [1.88, 5.43, 16.4], [1.88, 5.43, 18.83], [1.88, 3.26, 19.99], [3.76, 4.34, 23.26], [1.88, 3.26, 24.42], [1.88, 3.26, 26.85], [3.76, 4.34, 28.01], [1.88, 3.26, 31.27], [1.89, 5.42, 32.42], [1.99, 5.36, 34.84], [1.88, 3.26, 36.09], [3.59, 6.46, 61.89], [0.1, 6.46, 61.89], [1.84, 3.44, 61.89], [-0.28, 4.23, 61.78], [3.97, 4.23, 61.78], [5.6, 1.4, 61.78], [1.84, 1.11, 61.7], [3.73, 4.37, 59.4], [-0.05, 4.37, 59.4], [1.85, 1.11, 59.29], [5.61, 1.12, 59.39], [-0.04, 2.21, 58.53], [3.73, 2.21, 58.53], [1.84, 5.46, 58.55], [-1.92, 5.44, 58.53], [3.72, 2.2, 56.19], [-0.04, 2.2, 56.19], [-1.92, 5.45, 56.19], [1.84, 5.45, 56.19], [7.48, 0.03, 55.37], [3.72, 0.03, 55.37], [1.84, 3.28, 55.37], [5.6, 3.28, 55.37], [3.72, 0.03, 53.02], [7.48, 0.03, 53.02], [5.6, 3.28, 53.02], [1.84, 3.28, 53.02], [3.72, 4.37, 52.2], [-0.04, 4.37, 52.2], [1.84, 1.11, 52.2], [5.6, 1.11, 52.2], [-0.04, 4.37, 49.85], [3.72, 4.37, 49.85], [5.6, 1.11, 49.85], [1.84, 1.11, 49.85], [3.72, 2.2, 49.03], [-0.04, 2.2, 49.03], [-1.92, 5.45, 49.03], [1.84, 5.45, 49.03], [-0.04, 2.2, 46.68], [3.72, 2.2, 46.68], [1.84, 5.45, 46.68], [-1.92, 5.45, 46.68], [3.72, 0.03, 45.86], [7.48, 0.03, 45.86], [5.6, 3.28, 45.86], [1.84, 3.28, 45.86], [3.73, 6.5, 43.5], [3.73, 0.02, 43.51], [1.88, 3.3, 43.5], [5.57, 3.3, 43.5], [-0.03, 4.35, 42.75], [3.73, 4.37, 42.49], [5.62, 1.12, 42.75], [1.84, 1.12, 42.75], [3.73, 4.36, 39.98], [-0.03, 4.23, 40.43], [1.73, 1.18, 40.43], [5.73, 1.18, 40.43], [-0.03, 2.19, 39.32], [3.73, 2.07, 39.51], [1.74, 5.51, 39.51], [-1.8, 5.51, 39.51], [3.73, 0.02, 38.32]], "largest_force_eV_per_A": 0.047}, "notes_on_the_results": {"warnings": ["The slab of GaP carries a field, by which its levels are put 0.15 eV higher at the interface than in its middle. The values are less sure for that.", "Alone, the slab of GaP has states deep in its gap, as a face that isn't fully reconstructed does. Its bare levels, the dipole and the work may therefore be far from a real surface's, and so may the line-up where the crystals hardly bond.", "The joined cell has rearranged, moving an atom of Ga in GaP by 2.5 Å, and another search could end elsewhere.", "Alone, the slab of GaP has rearranged, moving an atom of Ga by 2.5 Å, much as in the joined cell. Its bare levels are that slab's, and the work is measured against it."]}, "run_times": ["structure search with the learned potential PET-MAD and D3 (128 atoms): 239 s on 16 vCPUs (Intel Xeon).", "r²SCAN+rVV10 potentials and edges of a bulk crystal in our DFT code, 2 runs (2 to 8 atoms): 3 to 5 s each on 16 vCPUs (AMD EPYC).", "HSE06 band edges of a bulk crystal in our DFT code, 2 runs (2 to 8 atoms): 8 to 9 s each on 16 vCPUs (AMD EPYC, Intel Xeon).", "r²SCAN+rVV10 relaxation of a slab in our DFT code, 7 runs (64 to 128 atoms): 75 to 957 s each on 16 vCPUs (AMD EPYC).", "r²SCAN+rVV10 single point of a slab in our DFT code, 7 runs (64 to 128 atoms): 40 to 265 s each on 16 vCPUs (AMD EPYC, Intel Xeon)."]}